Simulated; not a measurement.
{"subject": "Segregation of In to the Σ7 (321)[-111] symmetric tilt boundary of Cu (fcc)", "series": ["Guests at the Σ7 (321)[-111] symmetric tilt boundary of Cu (fcc), in which the guest changes", "In at the grain boundaries of Cu (fcc), in which the boundary changes", "In at the Σ7 (321)[-111] symmetric tilt boundary of fcc metals, in which the host changes"], "method": "Plane-wave PAW r²SCAN, at a cutoff of 450 eV, with no spin–orbit coupling, zero-point energy or entropy. The periodic cell has 200 sites and one guest for every 0.96 nm² of the boundary, 9.1 Å from its images. Its size is fixed, and its second boundary, whose atoms are held, is 12.2 Å away. The learned potential PET-MAD proposed forms at the boundary from 30 starts. r²SCAN relaxed 7 of those forms, mostly the likeliest to be lowest. The perfect crystal, in a cell of 108 sites, was searched likewise. The starts had the guest both on sites and in holes, and an atom that it replaces goes to the perfect crystal. A guest beside a vacancy wasn't tried, and a large one may lie lower there. Relaxations ran to 0.015 eV/Å, looser than the program's default, on 4 k-points with a Gaussian smearing of 0.25 eV. Each energy is a single point on 26 k-points, at a smearing of 0.15 eV, with a search for lower electronic states, extrapolated to no smearing. In those the program solves a few k-points and interpolates to the rest, which isn't its default, and the search's trials take a coarser mesh. The other cells' meshes are about as dense. The other methods are such single points on r²SCAN's lowest structures, scaled to their own volume of Cu: PBEsol (360 eV, lengths × 0.9964) and RPBE (360 eV, lengths × 1.0269). Neighbours are an element's atoms up to 1.25 times as far as its nearest. A segregation energy is a form's energy less that of the guest's lowest form in the perfect crystal, so a negative one means that the boundary binds it. Whether the guest would dissolve or precipitate isn't tested.", "known_errors": "In our tests on 14 cases in metals, twice the area moved the lowest segregation energy by 0.04 eV on average (6% of the mean size, and at most 0.20 eV), and the change in the work of separation by 0.05 eV on average (5% of the mean size, and at most 0.39 eV). Harder searches on other potentials found a form over 0.05 eV lower, in the bulk or at the boundary, in none of 40 random cases, and on the faces in 1 of 40.", "lab_check": "This sort missed its lab check, of segregation energies in metals. Differences between guests' enthalpies in one metal were off by 0.43 eV, or 139% of their measured size. The median of three of our higher-energy boundaries stood for a polycrystal. Ours is the lowest site's energy at 0 K, while a measurement is made hot, and averages over many sites.", "clean_boundary": {"method": "r²SCAN", "crystal": "fcc", "sigma": 7, "disorientation_deg": 38.21, "energy_J_m2": 0.951, "excess_volume_A": 0.25, "work_of_separation_J_m2": 2.79, "roomiest_hole_radius_A": 1.97, "roomiest_hole_radius_in_the_bulk_A": 1.79, "repeat_in_coincidence_cells": 1, "found_by": "A search of 1,609 trials on interatomic potentials, ranked by the learned PET-MAD, varied the grains' slide, the boundary's number of atoms and its repeat, at the crystal's composition. r²SCAN relaxed the lowest candidates, and this is the lowest of those that ended soundly, or the simplest that ties with it."}, "in_the_perfect_crystal": [{"form": "in place of Cu", "r²SCAN": {"site_without_the_guest": {"neighbours": "12 Cu at a mean 2.53 Å", "Voronoi_volume_A3": 11.4}, "guest_to_neighbours_A": {"Cu": [2.61, 2.62, 2.62, 2.62, 2.62, 2.62, 2.62, 2.62, 2.62, 2.62, 2.62, 2.62]}, "guest_Voronoi_volume_A3": 12.6, "largest_move_of_the_host_A": 0.09, "guest_Bader_charge_e": 0.42}}], "at_the_boundary": [{"form": "in place of Cu, 0.8 Å from the plane (the roomiest site)", "such_places_per_nm2": 4.18, "r²SCAN": {"site_without_the_guest": {"neighbours": "12 Cu at a mean 2.64 Å", "Voronoi_volume_A3": 13.2}, "guest_to_neighbours_A": {"Cu": [2.6, 2.64, 2.66, 2.67, 2.68, 2.69, 2.7, 2.71, 2.75, 2.91, 2.97, 2.98, 3.08]}, "guest_Voronoi_volume_A3": 14.6, "largest_move_of_the_host_A": 0.2, "guest_Bader_charge_e": 0.49, "segregation_energy_eV": -0.77}}, {"form": "in place of Cu, 0.5 Å from the plane", "such_places_per_nm2": 4.18, "r²SCAN": {"site_without_the_guest": {"neighbours": "12 Cu at a mean 2.59 Å", "Voronoi_volume_A3": 12.3}, "guest_to_neighbours_A": {"Cu": [2.56, 2.59, 2.59, 2.66, 2.66, 2.69, 2.7, 2.71, 2.71, 2.72, 2.75, 2.84]}, "guest_Voronoi_volume_A3": 13.8, "largest_move_of_the_host_A": 0.21, "guest_Bader_charge_e": 0.42, "segregation_energy_eV": -0.51}}, {"form": "in place of Cu, 1.8 Å from the plane", "such_places_per_nm2": 4.18, "r²SCAN": {"site_without_the_guest": {"neighbours": "12 Cu at a mean 2.59 Å", "Voronoi_volume_A3": 12.4}, "guest_to_neighbours_A": {"Cu": [2.56, 2.57, 2.6, 2.62, 2.65, 2.67, 2.7, 2.73, 2.73, 2.75, 2.79, 2.84, 3.1]}, "guest_Voronoi_volume_A3": 13.7, "largest_move_of_the_host_A": 0.16, "guest_Bader_charge_e": 0.45, "segregation_energy_eV": -0.45}}, {"form": "in place of Cu, 1.1 Å from the plane", "such_places_per_nm2": 4.18, "r²SCAN": {"site_without_the_guest": {"neighbours": "11 Cu at a mean 2.56 Å", "Voronoi_volume_A3": 12.2}, "guest_off_that_site_A": 0.34, "guest_to_neighbours_A": {"Cu": [2.5, 2.55, 2.6, 2.62, 2.66, 2.66, 2.7, 2.83, 2.87, 2.9, 2.91, 3.04]}, "guest_Voronoi_volume_A3": 14.3, "largest_move_of_the_host_A": 0.35, "guest_Bader_charge_e": 0.47, "segregation_energy_eV": -0.45}}, {"form": "in place of Cu, 2.1 Å from the plane", "such_places_per_nm2": 4.18, "r²SCAN": {"site_without_the_guest": {"neighbours": "11 Cu at a mean 2.52 Å", "Voronoi_volume_A3": 11.9}, "guest_off_that_site_A": 0.52, "guest_to_neighbours_A": {"Cu": [2.54, 2.56, 2.64, 2.65, 2.66, 2.66, 2.71, 2.74, 2.89, 2.91, 2.94, 3.06, 3.11]}, "guest_Voronoi_volume_A3": 14.4, "largest_move_of_the_host_A": 0.9, "guest_Bader_charge_e": 0.47, "segregation_energy_eV": -0.34}}, {"form": "in place of Cu, 0.7 Å from the plane", "such_places_per_nm2": 4.18, "r²SCAN": {"site_without_the_guest": {"neighbours": "11 Cu at a mean 2.52 Å", "Voronoi_volume_A3": 11.8}, "guest_to_neighbours_A": {"Cu": [2.47, 2.57, 2.57, 2.58, 2.6, 2.61, 2.62, 2.67, 2.72, 2.76, 2.9]}, "guest_Voronoi_volume_A3": 13.6, "largest_move_of_the_host_A": 0.19, "guest_Bader_charge_e": 0.38, "segregation_energy_eV": -0.23}}, {"form": "in place of Cu, 0.4 Å from the plane (the tightest site)", "such_places_per_nm2": 4.18, "r²SCAN": {"site_without_the_guest": {"neighbours": "10 Cu at a mean 2.47 Å", "Voronoi_volume_A3": 11.3}, "guest_to_neighbours_A": {"Cu": [2.44, 2.5, 2.51, 2.55, 2.56, 2.56, 2.59, 2.63, 2.75, 2.79]}, "guest_Voronoi_volume_A3": 13.2, "largest_move_of_the_host_A": 0.21, "guest_Bader_charge_e": 0.35, "segregation_energy_eV": 0.03}}], "lowest_form": {"segregation_energy_eV": {"r²SCAN": -0.77, "PBEsol": -0.79, "RPBE": -0.66}, "agreement": "The methods agree on the sign. In r²SCAN, PBEsol and RPBE the boundary binds the guest. They span 0.13 eV, or 16% of the largest."}, "cohesion": {"method": "The cell is parted at the weakest cut that was found for the clean boundary (others may be as weak) by 13 Å of vacuum, with a dipole correction, and relaxed. The change in the work of separation is the guest's energy on the faces less that in its lowest form at the boundary (Rice and Wang's measure), so a positive one strengthens it and a negative one embrittles it. This is ideal brittle parting, with no plasticity, and it matters only as far as the guest gathers there. r²SCAN relaxed 4 of the potential's forms on the faces.", "lab_check": "This sort passed its lab check, of the sign of a guest's effect on cohesion in metals. Most of those measurements are loose, and the size of the change is unchecked.", "with_the_guest_in_its_lowest_form_on_or_just_under_either_face": {"form": "in place of Cu, 0.4 Å beyond the outermost plane of a face", "r²SCAN": {"site_without_the_guest": {"neighbours": "6 Cu at a mean 2.45 Å"}, "guest_off_that_site_A": 0.43, "guest_to_neighbours_A": {"Cu": [2.67, 2.68, 2.7, 2.72, 2.73, 2.82]}, "largest_move_of_the_host_A": 0.07, "guest_Bader_charge_e": 0.32, "change_in_work_function_eV": -0.02, "segregation_energy_eV": -1.33}, "change_in_work_of_separation_eV_per_guest": {"r²SCAN": -0.56, "PBEsol": -0.52, "RPBE": -0.44}, "at_this_coverage": {"r²SCAN": {"J_m2": -0.09, "percent_of_the_clean_work": -3.4}}, "agreement": "The methods agree on the sign. In r²SCAN, PBEsol and RPBE it lowers the work of separation of the boundary. They span 0.12 eV, or 21% of the largest."}, "with_the_guest_left_where_that_cut_finds_it": {"form": "in place of Cu, in the outermost plane of a face", "r²SCAN": {"site_without_the_guest": {"neighbours": "9 Cu at a mean 2.51 Å"}, "guest_off_that_site_A": 0.83, "guest_to_neighbours_A": {"Cu": [2.62, 2.66, 2.67, 2.69, 2.69, 2.7, 3.15, 3.21, 3.24, 3.27]}, "largest_move_of_the_host_A": 0.07, "guest_Bader_charge_e": 0.35, "change_in_work_function_eV": -0.03, "segregation_energy_eV": -1.2}, "change_in_work_of_separation_eV_per_guest": {"r²SCAN": -0.43, "PBEsol": -0.39, "RPBE": -0.32}, "at_this_coverage": {"r²SCAN": {"J_m2": -0.07, "percent_of_the_clean_work": -2.6}}, "agreement": "The methods agree on the sign. In r²SCAN, PBEsol and RPBE it lowers the work of this parting, which isn't the easiest. They span 0.11 eV, or 26% of the largest."}}, "structure": {"about": "The lowest form at the boundary, relaxed in r²SCAN, in Å, from the guest outwards. The boundary is normal to z.", "cell": [[8.258, -3.862, 0.0], [8.258, 7.724, 0.0], [0.0, 0.0, 24.392]], "atoms": "In 0.00 0.00 0.00; Cu -2.30 -1.19 0.20; Cu -2.29 1.32 0.15; Cu -0.20 -2.65 0.16; Cu 1.72 0.95 1.80; Cu -0.11 2.46 -1.06; Cu 2.01 0.99 -1.49; Cu 1.97 -1.52 -1.06; Cu 1.78 -1.55 1.33; Cu -0.32 2.39 1.32; Cu -0.12 -1.72 -2.35; Cu -2.18 -0.31 -1.99; Cu -0.09 0.75 -2.88; Cu -0.42 -1.68 2.55; Cu -0.41 0.76 3.16; Cu 2.00 2.68 0.21; Cu -2.47 -0.28 2.32; Cu -2.18 2.16 -2.31; Cu -2.18 -2.90 -1.46; Cu 1.97 -0.64 -3.39; Cu 1.63 -0.64 3.67; Cu -2.49 2.20 2.53; Cu 4.03 -1.13 0.21; Cu 4.01 1.30 0.12; Cu -2.48 -2.97 1.72; Cu -2.04 3.87 -0.13; Cu 3.74 -0.27 2.33; Cu 4.06 -0.30 -1.98; Cu 1.99 3.57 -1.97; Cu -4.24 0.95 -1.42; Cu 1.66 3.59 2.32; Cu -0.09 -4.16 -1.97; Cu 1.97 -3.14 -2.87; Cu -4.31 -1.50 -1.06; Cu -0.09 3.23 -3.39; Cu 1.98 1.86 -3.83; Cu 1.65 -3.12 3.16; Cu -0.42 -4.14 2.32; Cu 1.66 1.87 4.11; Cu -2.15 -2.01 -3.83; Cu -2.15 0.50 -4.31; Cu -0.09 -0.90 -4.78; Cu -4.52 0.88 1.66; Cu -0.44 3.23 3.67; Cu -4.48 -1.55 1.31; Cu 3.74 2.23 2.52; Cu -0.08 -5.06 0.22; Cu -0.10 4.85 -1.46; Cu -0.41 4.77 1.72; Cu 4.03 2.18 -2.32; Cu -0.44 -0.88 5.04; Cu -2.47 -2.01 4.09; Cu -2.49 0.52 4.60; Cu -4.23 -0.64 -3.39; Cu -0.09 -3.37 -4.31; Cu -0.08 1.57 -5.26; Cu -4.10 -3.86 -0.12; Cu -0.42 -3.34 4.60; Cu -0.43 1.59 5.55; Cu 3.72 -2.01 4.06; Cu -4.57 -0.64 3.65; Cu 4.04 0.50 -4.30; Cu 3.70 0.53 4.60; Cu -4.21 1.85 -3.81; Cu -4.22 -3.12 -2.88; Cu -2.15 2.96 -4.76; Cu -2.16 -4.50 -3.39; Cu 1.99 -2.29 -5.26; Cu 1.98 0.20 -5.76; Cu -6.19 -0.02 -0.12; Cu 1.64 -2.28 5.54; Cu 1.63 0.22 6.03; Cu -2.50 -4.50 3.67; Cu -4.55 -3.10 3.17; Cu -2.50 2.98 5.03; Cu 1.98 4.36 -4.32; Cu 5.89 2.35 1.31; Cu 1.64 4.39 4.61; Cu 6.08 2.40 -1.05; Cu 5.79 0.76 3.16; Cu -2.14 -1.17 -6.21; Cu 6.11 0.74 -2.85; Cu -6.35 -2.61 0.12; Cu 4.04 2.96 -4.78; Cu 3.70 2.98 5.04; Cu -6.33 -1.70 -2.34; Cu -2.50 -1.16 6.47; Cu 1.99 2.69 -6.21; Cu -0.08 4.07 -5.76; Cu -4.21 -2.29 -5.26; Cu -4.21 0.20 -5.76; Cu -2.15 1.32 -6.68; Cu -0.08 -2.55 -6.68; Cu -2.14 -3.66 -5.76; Cu -0.06 -0.07 -7.19; Cu 1.63 2.71 6.48; Cu -6.63 -1.66 2.52; Cu -0.43 4.08 6.03; Cu -0.44 -2.52 6.97; Cu -0.43 -0.05 7.45; Cu -2.49 -3.64 6.03; Cu 4.05 -1.17 -6.19; Cu -2.50 1.34 6.96; Cu -4.55 -2.27 5.55; Cu 3.70 -1.16 6.46; Cu -4.56 0.22 6.02; Cu 4.05 1.31 -6.68; Cu -6.28 -0.90 -4.78; Cu -0.07 2.37 -7.62; Cu -0.08 -5.04 -6.21; Cu 3.69 1.34 6.96; Cu 2.00 -1.49 -7.62; Cu 5.77 1.59 5.55; Cu -0.43 -5.02 6.47; Cu 1.62 -1.45 7.91; Cu 6.11 1.56 -5.26; Cu -0.44 2.41 7.92; Cu -6.62 -0.89 5.04; Cu -2.13 3.79 -7.19; Cu 1.98 1.04 -8.15; Cu 1.63 -3.92 7.45; Cu 1.62 1.06 8.40; Cu -2.11 -0.32 -8.56; Cu -4.20 -1.49 -7.62; Cu -2.15 -2.82 -8.15; Cu 7.85 1.86 4.09; Cu 4.07 3.79 -7.19; Cu 3.70 3.81 7.45; Cu -2.51 -0.31 8.83; Cu -2.51 -2.80 8.40; Cu 8.17 1.86 -3.83; Cu -0.06 -1.72 -9.07; Cu -4.21 1.05 -8.15; Cu -4.57 -1.45 7.91; Cu 5.76 -0.05 7.45; Cu 2.02 3.54 -8.56; Cu 4.08 -0.32 -8.56; Cu -0.08 4.91 -8.15; Cu -6.28 -2.55 -6.69; Cu -0.46 -1.68 9.36; Cu -0.05 -4.18 -8.56; Cu -6.25 -0.07 -7.19; Cu -2.13 2.14 -9.07; Cu 3.69 -0.31 8.83; Cu -4.58 1.06 8.40; Cu 1.62 3.55 8.83; Cu -0.45 4.92 8.40; Cu -0.06 0.68 -9.73; Cu -0.44 -4.18 8.83; Cu -2.52 2.18 9.36; Cu -0.43 0.75 9.90; Cu -6.63 -2.52 6.97; Cu 6.12 2.37 -7.62; Cu 5.75 2.41 7.91; Cu 2.00 -0.70 -9.90; Cu 4.07 2.14 -9.07; Cu 3.67 2.18 9.36; Cu 1.60 -0.64 10.24; Cu -0.06 3.16 -9.90; Cu 2.00 -3.18 -9.73; Cu 1.63 -3.11 9.89; Cu -0.47 3.22 10.24; Cu -4.19 -0.70 -9.90; Cu -2.13 -1.85 -10.51; Cu 2.00 2.01 -10.51; Cu -4.19 -3.18 -9.73; Cu 1.61 1.96 10.77; Cu -2.13 -4.56 -9.90; Cu -2.26 0.55 -10.90; Cu -6.26 -1.72 -9.07; Cu -2.52 -1.91 10.77; Cu -4.60 -0.64 10.24; Cu -4.56 -3.11 9.90; Cu -0.20 -3.31 -10.90; Cu 4.07 -1.85 -10.51; Cu -2.52 0.54 11.15; Cu -2.53 -4.50 10.24; Cu 5.76 0.75 9.89; Cu 6.13 0.68 -9.73; Cu 3.67 -1.91 10.77; Cu 3.93 0.55 -10.90; Cu -6.65 -1.68 9.36; Cu -0.46 -3.33 11.15; Cu 3.67 0.54 11.15; Cu 1.87 4.42 -10.90; Cu -0.06 -5.71 -10.51; Cu -0.57 -0.93 12.02; Cu 1.57 0.22 -11.97; Cu 1.61 4.40 11.15; Cu -0.42 1.65 -12.09; Cu 1.65 -2.22 -12.09; Cu -2.64 2.93 12.02; Cu -0.50 4.08 -11.97; Cu -2.56 -3.64 -11.97; Cu -4.62 0.22 -11.97; Cu 3.56 2.93 12.02; Cu -4.55 -2.22 -12.09; Cu 7.80 1.96 10.77; Cu 5.78 1.65 -12.09; Cu -6.76 -0.93 12.02"}, "run_times": ["relaxations with the learned potential PET-MAD, which propose the guest's sites, 3 runs (108 to 200 atoms): 102 to 364 s each on 16 vCPUs (AMD EPYC, Intel Xeon).", "r²SCAN relaxation, 4 runs (108 to 109 atoms): 95 to 339 s each on 8 vCPUs (AMD EPYC, Intel Xeon).", "r²SCAN single point, with a search for lower electronic states, in the DFT code, 2 runs (108 atoms): 354 to 466 s each on 16 vCPUs (AMD EPYC).", "PBEsol stresses of the perfect crystal, for its lattice, in the DFT code (1 atoms): 4 s on 16 vCPUs (AMD EPYC).", "PBEsol single point, with a search for lower electronic states, in the DFT code, 2 runs (108 atoms): 319 to 676 s each on 8 vCPUs (AMD EPYC, Intel Xeon).", "RPBE stresses of the perfect crystal, for its lattice, in the DFT code (1 atoms): 5 s on 16 vCPUs (AMD EPYC).", "RPBE single point, with a search for lower electronic states, in the DFT code, 2 runs (108 atoms): 466 to 721 s each on 8 vCPUs (AMD EPYC, Intel Xeon).", "r²SCAN relaxation, 11 runs (200 atoms): 145 to 508 s each on 16 vCPUs (AMD EPYC, Intel Xeon, Intel Xeon Platinum 8488C).", "r²SCAN single point, with a search for lower electronic states, in the DFT code, 2 runs (200 atoms): 68 to 103 s each on one H200.", "r²SCAN single point, with a search for lower electronic states, in the DFT code, 10 runs (200 to 201 atoms): 67 to 119 s each on one H100.", "PBEsol single point, with a search for lower electronic states, in the DFT code, 3 runs (200 atoms): 31 to 52 s each on one H100.", "PBEsol single point, with a search for lower electronic states, in the DFT code, 2 runs (200 atoms): 28 to 39 s each on one H200.", "RPBE single point, with a search for lower electronic states, in the DFT code, 3 runs (200 atoms): 38 to 45 s each on one H100.", "RPBE single point, with a search for lower electronic states, in the DFT code, 2 runs (200 atoms): 29 to 41 s each on one H200.", "r²SCAN relaxation, 5 runs (200 to 201 atoms): 13 to 23 s each on one H100."]}